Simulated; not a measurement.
{"series": "Pairs of an interstitial O with a defect between the sites in 4H-SiC, at the charge +1", "what_changes": "the partner", "about": "These values are gathered from the members' own records, and the series may have further members that aren't given here. A pair of members is compared in the methods that have both. The methods disagree on it if two put it in opposite orders, each by more than any stated margin, and it's otherwise too close to tell if one is within that margin. Signs are counted likewise. A percentage is null where the mean size is within the margin. Agreement between methods doesn't show that they're right.", "quantities": [{"quantity": "the relaxation volume with the Fermi level tied to the conduction band's edge, in Å³", "methods_and_checks": ["Plane-wave PAW DFT, from supercells' stresses, with each method on its own lattice. Against measurements, and as a share of their mean size, HSE06 missed the volumes of 12 dopants in Si, Ge, GaAs and diamond by 20% on average, the pressure shifts of 16 levels in Si, Ge, GaAs and InP by 19%, and the traceless dipoles of 6 defects in Si and diamond by 26%, with every clear sign right. Most of those levels' shifts are largely the band's own. No other host was checked, and so no oxide or nitride."], "members": [{"member": "an interstitial C", "HSE06": 18.7, "DD-r²SCAN": 18.9, "r²SCAN": 19.2}, {"member": "an interstitial F", "HSE06": 16.8, "DD-r²SCAN": 16.9, "r²SCAN": 17.3}, {"member": "an interstitial H", "HSE06": 11.6, "DD-r²SCAN": 11.7, "r²SCAN": 12.0}, {"member": "an interstitial N", "HSE06": 17.7, "DD-r²SCAN": 18.0, "r²SCAN": 18.3}], "agreement": {"margin": 0.7, "all methods": {"on_each_member's_sign": {"agree": 4, "disagree": 0}, "on_each_pair's_order": {"agree": 6, "disagree": 0}}, "DD-r²SCAN against HSE06": {"on_each_member's_sign": {"agree": 4, "disagree": 0}, "on_each_pair's_order": {"agree": 6, "disagree": 0}, "mean_difference": 0.175, "mean_absolute_difference_as_percent_of_the_mean_size": 1.1, "mean_absolute_difference_in_changes_between_members_as_percent_of_their_mean_size": 3.2}, "r²SCAN against HSE06": {"on_each_member's_sign": {"agree": 4, "disagree": 0}, "on_each_pair's_order": {"agree": 6, "disagree": 0}, "mean_difference": 0.5, "mean_absolute_difference_as_percent_of_the_mean_size": 3.1, "mean_absolute_difference_in_changes_between_members_as_percent_of_their_mean_size": 2.7}}}]}